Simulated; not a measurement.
{"formula": "Y3AgSiS7", "space_group": "P6_3", "property": "band gap", "method": {"name": "HSE06, without phonons or spin–orbit coupling, but for the values that name the coupling", "program": "dft", "known_error": "In our tests on 80 compounds of Cu or Ag, HSE06 missed the measured gap by 0.35 eV on average, and was usually too narrow."}, "notes": ["HSE06's band edges were sought on its k-mesh, at points where the ground state's bands lie at or near their edges, and where its own levels pointed to a narrower gap. So a place that symmetry doesn't fix is usually taken from those bands, and is only rough.", "Coordinates of k are in the reciprocal axes of the conventional cell."], "structure": {"cell": {"a": 10.05, "c": 5.665}, "sites": [["Ag", "2a", 0, 0, 0], ["Y", "6c", 0.1284, 0.361, 0.431], ["Si", "2b", "1/3", "2/3", 0.8389], ["S", "2b", "1/3", "2/3", 0.2097], ["S", "6c", 0.0994, 0.2731, 0.9568], ["S", "6c", 0.1106, 0.5865, 0.689]], "relaxed_in": "r²SCAN", "starting_structure": "a guess, made by putting other elements into another crystal's structure, and relaxing or resizing it with learned potentials"}, "values": {"band_gap_eV": 2.78, "gap_type": "indirect", "valence_top_at": "near k = (0, 0, 0.29)", "conduction_bottom_at": "K", "least_direct_gap_eV": 3.0, "least_direct_gap_at": "near k = (0.33, 0.22, 0)", "band_gap_with_spin_orbit_eV": 2.78}, "ground_state": {"method": "r²SCAN", "program": "dft", "energy_above_hull_meV_per_atom": 11, "band_gap_eV": 2.2, "magnetic_order": "none"}, "notes_on_the_results": {"notes": ["Spin–orbit coupling doesn't change the gap in r²SCAN on this structure, and so is taken not to change HSE06's."]}, "run_times": {"this_property": ["HSE06 single point with band energies (24 atoms, 36 k-points, bands at 4 k-points): 71 s on 16 vCPUs (AMD EPYC).", "r²SCAN+SOC single point with band energies (24 atoms, 36 k-points, with a search for the band edges over many further k-points): 70 s on 16 vCPUs (AMD EPYC).", "Together these used 38 vCPU-minutes.", "Of these, the runs added for a study of the band edges with spin–orbit coupling (methods run: r²SCAN+SOC) used 19 vCPU-minutes.", "A calculation may also rest on runs that weren't added for it."]}}